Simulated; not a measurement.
{"material": "P6₃/mmc ScAl₃C₃(0001) on R-3m KLaO₂(0001)", "family": "junctions of semiconductors and insulators", "design": {"substrate": "KLaO2", "film": "ScAl3C3", "fit": 1}, "method": "One abrupt interface between two stoichiometric slabs in vacuum, at 0 K, with the film strained to the substrate. Indices are on the axes of each space group's standard setting. Each crystal was relaxed beforehand in r²SCAN+rVV10 in VASP. The learned potential PET-MAD ranked its faces and endings, and with D3 chose the arrangement, and but for magnetic metals and some other magnets set the film's thinning and inner displacements and each slab's far face, which DFT holds as they are. r²SCAN+rVV10 in our DFT code (PAW, 480 eV, dipole correction) relaxed up to 6 Å on each side of the interface, and the same atoms of each slab alone, for up to three pairs of endings. The values are those of the pair with the highest work of separation less the cost of its two cuts, which is the potential's less what the bare slabs gain in DFT. Band edges are those of the unstrained bulk crystals in HSE06, plus any spin–orbit shift from r²SCAN in VASP, lined up by the atoms' potentials in each slab's middle, and followed to the interface along any field there.", "check_against_measurements": {"summary": "The valence offsets were compared with published measurements on 103 pairs, whatever face was measured, and the conduction offsets on 40, many of them derived from measured gaps. They were 0.91 and 0.93 eV off (root mean square). Half of the valence offsets were within 0.38 eV, but 19 missed by over 1 eV, and the worst by 3.9 eV. Sorted afterwards, those with a face that is said to be made neutral by a partly filled plane, or with a warning of a field, did no better than predicting no change, and those with a gap of over 6 eV were about 1.2 eV off. The work and the dipole are unchecked. About a fifth of the library was added after this comparison: most of its magnets, ordered alloys and semimetals, every crystal of over 24 atoms, and those with Pr, Nd or a noble gas.", "properties": {"valence offset": {"bar": "missed, with a mean error in a change of 0.92 eV, against a bar of 0.35 and 1.76 for predicting no change", "least_change_taken_as_resolved": "0.95 eV"}, "conduction offset": {"bar": "missed, with a mean error in a change of 0.70 eV, against a bar of 0.35 and 1.42 for predicting no change", "least_change_taken_as_resolved": "0.95 eV"}}}, "known_limit": "Our DFT code often warns that a k-mesh, which is shifted off Γ, lacks the crystal's symmetry. For 107 bulk crystals with that warning, the HSE06 gaps were within 0.1 eV of VASP's. Its effect on the slabs is untested.", "warnings": ["Nothing tests how far the two crystals would react in time, or whether this interface could be grown. Other faces, endings or oxygen contents can give very different values."], "caution": "Some of these results are doubtful; see the notes after them.", "substrate": {"formula": "KLaO2", "space_group": "R-3m", "lattice_lengths_A": [3.703, 3.703, 18.497], "face": "(0001)", "cells_in_the_ending": 2, "outer_planes_before_relaxing": "K, O₂ at 1.9 Å", "on_the_relaxed_bare_face": "each element's outermost atom lies at a depth of 0.0 Å for K, 1.5 Å for O and 2.7 Å for La", "hse06_gap_eV": 5.13, "r2scan_rvv10_gap_without_spin_orbit_coupling_eV": 4.18, "spin_orbit_coupling_included": true, "bare_ionisation_energy_eV": 2.53, "bare_electron_affinity_eV": -2.6}, "film": {"formula": "ScAl3C3", "space_group": "P6_3/mmc", "lattice_lengths_A": [3.342, 3.342, 16.691], "face": "(0001)", "cells_in_the_ending": 2, "outer_planes_before_relaxing": "Sc, C₂ at 1.5 Å, Al₂ at 2.2 Å", "on_the_relaxed_bare_face": "each element's outermost atom lies at a depth of 0.0 Å for Sc, 1.1 Å for C and 1.8 Å for Al", "note": "The lattice lengths are the unstrained crystal's, and the bare levels the strained film's.", "hse06_gap_eV": 0.73, "r2scan_rvv10_gap_without_spin_orbit_coupling_eV": 0.26, "spin_orbit_coupling_included": false, "bare_ionisation_energy_eV": 2.1, "bare_electron_affinity_eV": 1.37}, "fit": "8 cells of ScAl₃C₃(0001) on 6 of KLaO₂(0001), with [11-20] along [1-100], in 71.3 Å² and 240 atoms; the film is strained by −4.0% and −4.0% in the plane and +1.8% along its normal", "values": {"valence_offset_eV": 4.99, "conduction_offset_eV": 0.59, "work_of_separation_J_per_m2": 1.81, "shortest_distance_across_A": 2.21, "interface_dipole_eV": 4.57, "alignment": "staggered (type II), with the lower conduction edge in KLaO₂ and the higher valence edge in ScAl₃C₃"}, "standard_errors": {"valence_offset_eV": 0.22, "conduction_offset_eV": 0.22, "interface_dipole_eV": 0.22}, "definitions": {"valence_offset_eV": "The film's valence edge less the substrate's.", "conduction_offset_eV": "The film's conduction edge less the substrate's.", "work_of_separation_J_per_m2": "The energy to part the interface into two relaxed slabs, with the film still strained.", "shortest_distance_across_A": "The shortest distance between an atom of the substrate and one of the film.", "interface_dipole_eV": "How far joining raises the film's levels against the substrate's, from where a common vacuum level puts them.", "standard_errors": "Rough allowances for tied endings, a field in a slab, charge in r²SCAN's bands or a semimetal's gap on the k-mesh. They aren't statistical, and leave out the method's own error."}, "search": ["the learned potential PET-MAD, with D3's dispersion, relaxed 32 placings, and has a work of separation of 1.87 J/m² for this one", "KLaO₂(0001) is made neutral by a partly filled outer plane, and ends, before relaxing and in 2 cells of its face, in K, O₂ at 1.9 Å", "ScAl₃C₃(0001) is made neutral by a partly filled outer plane, and ends, before relaxing and in 2 cells of its face, in Sc, C₂ at 1.5 Å, Al₂ at 2.2 Å"], "other_endings": [], "bonding": "shortest distance across 2.21 Å (Sc–O, the film's atom first); contacts within 1.17 times their covalent radii and 0.7 Å of both atoms' shortest: Sc–O 5.6 per nm² at 2.21–2.23 Å, C–K 12.6 per nm² at 2.62–2.93 Å, Al–K 12.6 per nm² at 3.10–3.32 Å", "structure": {"cell_A": [[-5.555, -3.207, 0.0], [5.555, -9.621, 0.0], [0.0, 0.0, 57.6]], "symbols": "K O O La La O O K K O O La La O O K K O O La La O O K K O O La La O O K K O O La La O O K K O O La La O O K K O O La La O O K K O O La La O O K K O O La La O O K Sc C C Al Al Al C Al C Al Al C C Sc Sc C C Al Al Al C Al C Al Al C C Sc Sc C C Al Al Al C Al C Al Al C C Sc Sc C C Al Al Al C Al C Al Al C C Sc Sc C C Al Al Al C Al C Al Al C C Sc Sc C C Al Al Al C Al C Al Al C C Sc Sc C C Al Al Al C Al C Al Al C C Sc Sc C C Al Al Al C Al C Al Al C C Sc Sc C C Al Al Al C Al C Al Al C C Sc Sc C C Al Al Al C Al C Al Al C C Sc Sc C C Al Al Al C Al C Al Al C C Sc Sc C C Al Al Al C Al C Al Al C C Sc", "substrate_atoms": 72, "positions_from_the_learned_potential_A": [[-0.17, -6.51, 6.96], [-1.79, -7.45, 8.72], [-0.11, -4.34, 8.52], [1.86, -5.34, 9.66], [-1.87, -5.35, 9.9], [0.04, -6.39, 11.04], [1.79, -3.24, 10.96], [-0.0, -4.28, 12.86], [-1.85, -7.48, 12.86], [-1.85, -5.35, 14.75], [1.85, -5.35, 14.75], [-3.7, -6.41, 15.95], [-0.0, -6.41, 15.95], [0.0, -4.28, 17.15], [-1.85, -7.48, 17.15], [1.85, -5.35, 19.03], [-1.85, -5.35, 19.03], [-0.01, -6.44, 20.99], [-3.68, -6.36, 21.0], [-1.85, -7.44, 22.31], [0.04, -4.23, 22.28], [1.87, -5.37, 23.07], [-1.7, -5.32, 23.56], [1.73, -6.99, 24.98], [-2.02, -3.3, 6.96], [-3.65, -4.24, 8.72], [3.59, -10.75, 8.52], [0.0, -2.13, 9.66], [1.84, -11.76, 9.9], [-1.81, -3.18, 11.04], [-0.06, -0.04, 10.96], [-1.85, -1.07, 12.86], [-3.7, -4.28, 12.86], [-3.7, -2.14, 14.75], [-0.0, -2.14, 14.75], [-5.55, -3.21, 15.95], [-1.85, -3.21, 15.95], [-1.85, -1.07, 17.15], [-3.7, -4.28, 17.15], [-0.0, -2.14, 19.03], [-3.7, -2.14, 19.03], [-1.83, -3.22, 20.95], [-0.01, -0.03, 20.95], [-3.67, -4.23, 21.95], [-1.83, -1.07, 22.21], [-0.21, -2.15, 23.64], [-3.72, -2.18, 23.06], [-3.8, -4.05, 24.97], [1.69, -9.72, 6.96], [0.06, -10.66, 8.72], [1.74, -7.55, 8.52], [3.71, -8.55, 9.66], [-0.02, -8.56, 9.9], [1.89, -9.6, 11.04], [3.64, -6.45, 10.96], [1.85, -7.48, 12.86], [-0.0, -10.69, 12.86], [-0.0, -8.55, 14.75], [3.7, -8.55, 14.75], [-1.85, -9.62, 15.95], [1.85, -9.62, 15.95], [1.85, -7.48, 17.15], [0.0, -10.69, 17.15], [3.7, -8.55, 19.03], [-0.0, -8.55, 19.03], [1.83, -9.59, 20.99], [3.72, -6.46, 20.95], [-0.03, -10.69, 22.16], [1.85, -7.44, 21.96], [3.8, -8.58, 23.57], [-0.15, -8.6, 23.68], [1.75, -10.11, 24.95], [-3.6, -3.86, 50.64], [0.89, -2.25, 49.65], [3.48, -10.27, 49.22], [-0.18, -3.86, 48.94], [-2.91, -2.25, 48.62], [0.79, -2.25, 46.63], [-0.11, -3.85, 46.73], [3.59, -10.27, 46.82], [-2.91, -2.25, 46.63], [-0.12, -3.85, 44.65], [-2.9, -2.25, 44.65], [0.8, -2.25, 43.9], [3.58, -10.27, 43.9], [-3.83, -3.85, 42.44], [-1.05, -2.25, 42.44], [-0.12, -3.85, 40.97], [-2.9, -2.25, 40.97], [0.8, -2.25, 40.23], [3.58, -10.27, 40.23], [-0.12, -3.85, 38.19], [0.8, -2.25, 38.19], [-2.9, -2.25, 38.19], [3.58, -10.27, 38.19], [0.8, -2.25, 36.15], [3.58, -10.27, 36.15], [-0.12, -3.85, 35.41], [-2.9, -2.25, 35.41], [-3.83, -3.85, 33.95], [-1.05, -2.25, 33.95], [0.8, -2.25, 32.48], [3.58, -10.27, 32.48], [-0.12, -3.85, 31.74], [-2.9, -2.25, 31.74], [0.79, -2.25, 29.47], [-0.13, -3.86, 29.74], [3.58, -10.27, 29.72], [-2.9, -2.25, 29.65], [-0.06, -3.94, 27.72], [-2.96, -2.25, 27.53], [0.73, -2.24, 27.25], [3.66, -10.28, 26.83], [-0.8, -2.3, 25.75], [1.95, -3.86, 50.64], [0.89, -5.46, 49.65], [-2.08, -3.86, 49.22], [-0.18, -7.06, 48.94], [-2.91, -5.46, 48.62], [0.79, -5.46, 46.63], [-0.11, -7.06, 46.73], [-1.96, -3.85, 46.82], [-2.91, -5.46, 46.63], [-0.12, -7.06, 44.65], [-2.9, -5.46, 44.65], [0.8, -5.46, 43.9], [-1.98, -3.85, 43.9], [1.73, -3.85, 42.44], [-1.05, -5.46, 42.44], [-0.12, -7.06, 40.97], [-2.9, -5.46, 40.97], [0.8, -5.46, 40.23], [-1.98, -3.85, 40.23], [-0.12, -7.06, 38.19], [0.8, -5.46, 38.19], [-2.9, -5.46, 38.19], [-1.98, -3.85, 38.19], [0.8, -5.45, 36.15], [-1.98, -3.85, 36.15], [-0.12, -7.06, 35.41], [-2.9, -5.45, 35.41], [1.73, -3.85, 33.95], [-1.05, -5.46, 33.95], [0.8, -5.46, 32.48], [-1.98, -3.85, 32.48], [-0.12, -7.06, 31.74], [-2.9, -5.46, 31.74], [0.8, -5.46, 29.78], [-0.13, -7.06, 29.74], [-1.98, -3.86, 29.65], [-2.91, -5.46, 29.69], [-0.1, -6.99, 27.72], [-2.93, -5.5, 27.58], [0.72, -5.47, 26.89], [-1.9, -3.87, 26.88], [-1.07, -5.46, 25.64], [1.95, -7.06, 50.64], [0.89, -8.67, 49.65], [-2.08, -7.06, 49.22], [-0.18, -10.27, 48.94], [2.65, -5.46, 48.62], [0.79, -8.66, 46.63], [-0.11, -10.27, 46.73], [-1.96, -7.06, 46.82], [2.65, -5.46, 46.63], [-0.12, -10.27, 44.65], [2.65, -5.46, 44.65], [0.8, -8.66, 43.9], [-1.98, -7.06, 43.9], [1.73, -7.06, 42.44], [-1.05, -8.66, 42.44], [-0.12, -10.27, 40.97], [2.65, -5.46, 40.97], [0.8, -8.66, 40.23], [-1.98, -7.06, 40.23], [-0.12, -10.27, 38.19], [0.8, -8.66, 38.19], [2.65, -5.46, 38.19], [-1.98, -7.06, 38.19], [0.8, -8.66, 36.15], [-1.98, -7.06, 36.15], [-0.12, -10.27, 35.41], [2.65, -5.45, 35.41], [1.73, -7.06, 33.95], [-1.05, -8.66, 33.95], [0.8, -8.66, 32.48], [-1.98, -7.06, 32.48], [-0.12, -10.27, 31.74], [2.65, -5.46, 31.74], [0.79, -8.66, 29.48], [-0.12, -10.28, 29.73], [-1.99, -7.06, 29.73], [2.65, -5.46, 29.66], [-0.07, -10.35, 27.71], [2.56, -5.43, 27.52], [0.73, -8.66, 27.2], [-1.92, -7.07, 26.82], [-0.89, -8.66, 25.75], [1.95, -10.27, 50.64], [0.89, -11.88, 49.65], [3.48, -7.06, 49.22], [-0.18, -0.65, 48.94], [2.65, -8.67, 48.62], [0.79, -11.87, 46.63], [-0.11, -0.65, 46.73], [3.59, -7.06, 46.82], [2.65, -8.66, 46.63], [-0.12, -0.64, 44.65], [2.65, -8.66, 44.65], [0.8, -11.87, 43.9], [3.58, -7.06, 43.9], [1.73, -10.27, 42.44], [4.51, -8.66, 42.44], [-0.12, -0.65, 40.97], [2.65, -8.66, 40.97], [0.8, -11.87, 40.23], [3.58, -7.06, 40.23], [-0.12, -0.65, 38.19], [0.8, -11.87, 38.19], [2.65, -8.66, 38.19], [3.58, -7.06, 38.19], [0.8, -11.87, 36.15], [3.58, -7.06, 36.15], [-0.12, -0.64, 35.41], [2.65, -8.66, 35.41], [1.73, -10.27, 33.95], [4.51, -8.66, 33.95], [0.8, -11.87, 32.48], [3.58, -7.06, 32.48], [-0.12, -0.65, 31.74], [2.65, -8.66, 31.74], [0.81, -11.87, 29.81], [-0.13, -0.63, 29.74], [3.57, -7.06, 29.67], [2.65, -8.67, 29.68], [-0.08, -0.56, 27.72], [2.64, -8.68, 27.6], [0.75, -11.87, 26.83], [3.65, -7.07, 26.87], [4.5, -8.67, 25.63]], "relaxed_positions_A": [[-0.17, -6.51, 6.96], [-1.79, -7.45, 8.72], [-0.11, -4.34, 8.52], [1.86, -5.34, 9.66], [-1.87, -5.35, 9.9], [0.04, -6.39, 11.04], [1.79, -3.24, 10.96], [0.0, -4.28, 12.86], [-1.85, -7.48, 12.86], [-1.85, -5.35, 14.75], [1.85, -5.35, 14.75], [-3.7, -6.41, 15.95], [0.0, -6.41, 15.95], [0.0, -4.28, 17.15], [-1.85, -7.48, 17.15], [1.85, -5.35, 19.03], [-1.85, -5.35, 19.03], [-0.01, -6.45, 20.99], [-3.68, -6.37, 21.0], [-1.84, -7.46, 22.31], [0.04, -4.24, 22.27], [1.87, -5.39, 23.05], [-1.7, -5.33, 23.52], [1.72, -6.98, 24.98], [-2.02, -3.3, 6.96], [-3.65, -4.24, 8.72], [3.59, -10.75, 8.52], [0.0, -2.13, 9.66], [1.84, -11.76, 9.9], [-1.81, -3.18, 11.04], [-0.06, -0.04, 10.96], [-1.85, -1.07, 12.86], [-3.7, -4.28, 12.86], [-3.7, -2.14, 14.75], [0.0, -2.14, 14.75], [-5.55, -3.21, 15.95], [-1.85, -3.21, 15.95], [-1.85, -1.07, 17.15], [-3.7, -4.28, 17.15], [0.0, -2.14, 19.03], [-3.7, -2.14, 19.03], [-1.82, -3.23, 20.95], [-0.01, -0.03, 20.94], [-3.65, -4.25, 21.98], [-1.83, -1.08, 22.2], [-0.2, -2.16, 23.62], [-3.72, -2.19, 23.05], [-3.81, -4.05, 24.98], [1.69, -9.72, 6.96], [0.06, -10.66, 8.72], [1.74, -7.55, 8.52], [3.71, -8.55, 9.66], [-0.02, -8.56, 9.9], [1.89, -9.6, 11.04], [3.64, -6.45, 10.96], [1.85, -7.48, 12.86], [0.0, -10.69, 12.86], [0.0, -8.55, 14.75], [3.7, -8.55, 14.75], [-1.85, -9.62, 15.95], [1.85, -9.62, 15.95], [1.85, -7.48, 17.15], [0.0, -10.69, 17.15], [3.7, -8.55, 19.03], [0.0, -8.55, 19.03], [1.84, -9.6, 20.98], [3.72, -6.46, 20.94], [-0.02, -10.7, 22.14], [1.86, -7.45, 21.98], [3.81, -8.58, 23.53], [-0.16, -8.62, 23.65], [1.74, -10.11, 24.94], [-3.61, -3.85, 50.65], [0.88, -2.25, 49.66], [3.47, -10.27, 49.23], [-0.2, -3.85, 48.95], [-2.92, -2.25, 48.63], [0.78, -2.25, 46.64], [-0.12, -3.85, 46.75], [3.58, -10.26, 46.83], [-2.92, -2.25, 46.65], [-0.13, -3.85, 44.66], [-2.91, -2.24, 44.66], [0.79, -2.24, 43.91], [3.57, -10.26, 43.91], [-3.84, -3.85, 42.45], [-1.06, -2.24, 42.45], [-0.14, -3.85, 40.98], [-2.91, -2.24, 40.98], [0.79, -2.24, 40.24], [3.57, -10.26, 40.24], [-0.13, -3.85, 38.2], [0.79, -2.24, 38.2], [-2.91, -2.24, 38.2], [3.57, -10.26, 38.2], [0.79, -2.24, 36.17], [3.57, -10.26, 36.17], [-0.14, -3.85, 35.42], [-2.91, -2.24, 35.42], [-3.84, -3.85, 33.96], [-1.06, -2.24, 33.96], [0.79, -2.24, 32.49], [3.57, -10.26, 32.49], [-0.13, -3.85, 31.75], [-2.91, -2.24, 31.75], [0.78, -2.24, 29.48], [-0.14, -3.85, 29.75], [3.57, -10.26, 29.74], [-2.91, -2.24, 29.65], [-0.07, -3.93, 27.73], [-2.98, -2.25, 27.54], [0.73, -2.24, 27.24], [3.65, -10.27, 26.81], [-0.8, -2.3, 25.75], [1.94, -3.85, 50.65], [0.88, -5.46, 49.66], [-2.09, -3.85, 49.23], [-0.2, -7.06, 48.95], [-2.92, -5.46, 48.63], [0.78, -5.45, 46.64], [-0.12, -7.06, 46.75], [-1.98, -3.85, 46.83], [-2.92, -5.45, 46.65], [-0.13, -7.05, 44.66], [-2.91, -5.45, 44.66], [0.79, -5.45, 43.91], [-1.99, -3.85, 43.91], [1.72, -3.85, 42.45], [-1.06, -5.45, 42.45], [-0.14, -7.05, 40.98], [-2.91, -5.45, 40.98], [0.79, -5.45, 40.24], [-1.99, -3.85, 40.24], [-0.13, -7.06, 38.2], [0.79, -5.45, 38.2], [-2.91, -5.45, 38.2], [-1.99, -3.85, 38.2], [0.79, -5.45, 36.17], [-1.99, -3.85, 36.17], [-0.14, -7.05, 35.42], [-2.91, -5.45, 35.42], [1.72, -3.85, 33.96], [-1.06, -5.45, 33.96], [0.79, -5.45, 32.49], [-1.99, -3.85, 32.49], [-0.13, -7.06, 31.75], [-2.91, -5.45, 31.75], [0.79, -5.45, 29.8], [-0.14, -7.05, 29.74], [-1.98, -3.85, 29.69], [-2.91, -5.46, 29.69], [-0.1, -6.98, 27.72], [-2.93, -5.49, 27.6], [0.72, -5.45, 26.86], [-1.91, -3.86, 26.86], [-1.09, -5.45, 25.64], [1.94, -7.06, 50.65], [0.88, -8.66, 49.66], [-2.09, -7.06, 49.23], [-0.2, -10.27, 48.95], [2.64, -5.46, 48.63], [0.78, -8.66, 46.64], [-0.12, -10.26, 46.75], [-1.98, -7.06, 46.83], [2.63, -5.45, 46.65], [-0.13, -10.26, 44.66], [2.64, -5.45, 44.66], [0.79, -8.66, 43.91], [-1.99, -7.05, 43.91], [1.72, -7.05, 42.45], [-1.06, -8.66, 42.45], [-0.14, -10.26, 40.98], [2.64, -5.45, 40.98], [0.79, -8.66, 40.24], [-1.99, -7.05, 40.24], [-0.13, -10.26, 38.2], [0.79, -8.66, 38.2], [2.64, -5.45, 38.2], [-1.99, -7.05, 38.2], [0.79, -8.66, 36.17], [-1.99, -7.05, 36.17], [-0.14, -10.26, 35.42], [2.64, -5.45, 35.42], [1.72, -7.05, 33.96], [-1.06, -8.66, 33.96], [0.79, -8.66, 32.49], [-1.99, -7.06, 32.49], [-0.13, -10.26, 31.75], [2.64, -5.45, 31.75], [0.78, -8.66, 29.49], [-0.13, -10.27, 29.74], [-1.99, -7.06, 29.76], [2.64, -5.45, 29.66], [-0.07, -10.35, 27.71], [2.55, -5.42, 27.54], [0.73, -8.66, 27.18], [-1.93, -7.06, 26.8], [-0.9, -8.66, 25.75], [1.94, -10.27, 50.65], [0.88, -11.87, 49.66], [3.47, -7.06, 49.23], [-0.2, -0.65, 48.95], [2.64, -8.66, 48.63], [0.78, -11.87, 46.64], [-0.12, -0.64, 46.75], [3.58, -7.06, 46.83], [2.63, -8.66, 46.65], [-0.13, -0.64, 44.66], [2.64, -8.66, 44.66], [0.79, -11.87, 43.91], [3.57, -7.05, 43.91], [1.72, -10.26, 42.45], [4.49, -8.66, 42.45], [-0.14, -0.64, 40.98], [2.64, -8.66, 40.98], [0.79, -11.87, 40.24], [3.57, -7.05, 40.24], [-0.13, -0.64, 38.2], [0.79, -11.87, 38.2], [2.64, -8.66, 38.2], [3.57, -7.05, 38.2], [0.79, -11.86, 36.17], [3.57, -7.05, 36.17], [-0.14, -0.64, 35.42], [2.64, -8.66, 35.42], [1.72, -10.26, 33.96], [4.49, -8.66, 33.96], [0.79, -11.87, 32.49], [3.57, -7.06, 32.49], [-0.13, -0.64, 31.75], [2.64, -8.66, 31.75], [0.8, -11.86, 29.83], [-0.14, -0.63, 29.74], [3.57, -7.05, 29.69], [2.65, -8.66, 29.68], [-0.09, -0.55, 27.72], [2.63, -8.67, 27.62], [0.75, -11.87, 26.82], [3.64, -7.06, 26.85], [4.48, -8.66, 25.64]], "largest_force_eV_per_A": 0.055}, "notes_on_the_results": {"warnings": ["The slab of KLaO₂ carries a field, by which its levels are put 1.45 eV lower at the interface than in its middle. The values are less sure for that.", "Alone, the slab of KLaO₂ has states deep in its gap, as a face that isn't fully reconstructed does. Its bare levels, the dipole and the work may therefore be far from a real surface's, and so may the line-up where the crystals hardly bond.", "Alone, the slab of ScAl₃C₃ has states deep in its gap, as a face that isn't fully reconstructed does. Its bare levels, the dipole and the work may therefore be far from a real surface's, and so may the line-up where the crystals hardly bond.", "The joined cell has next to no gap in r²SCAN, so the offsets depend on how the states there are filled.", "The joined cell has rearranged, moving an atom of K in KLaO₂ by 2.1 Å, and another search could end elsewhere."]}, "run_times": ["structure search with the learned potential PET-MAD and D3 (240 atoms): 765 s on 16 vCPUs (AMD EPYC).", "r²SCAN+rVV10 potentials and edges of a bulk crystal in our DFT code, 2 runs (4 to 14 atoms): 4 to 11 s each on 16 vCPUs (AMD EPYC, Intel Xeon).", "HSE06 band edges of a bulk crystal in our DFT code, 2 runs (4 to 14 atoms): 6 to 7 s each on 16 vCPUs (AMD EPYC).", "r²SCAN+rVV10 relaxation of a slab in our DFT code, 2 runs (168 to 240 atoms): 1,448 to 5,874 s each on 16 vCPUs (AMD EPYC, Intel Xeon).", "r²SCAN+rVV10 single point of a slab in our DFT code, 2 runs (168 to 240 atoms): 214 to 1,595 s each on 16 vCPUs (AMD EPYC).", "r²SCAN+rVV10 relaxation of a slab in our DFT code (72 atoms): 158 s on 16 vCPUs (Intel Xeon).", "r²SCAN+rVV10 single point of a slab in our DFT code (72 atoms): 34 s on 16 vCPUs (AMD EPYC)."]}